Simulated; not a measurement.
{"reaction": "SiH(CH3)3 + HCOOH → SiH(CH3)2(OCHO) + CH4", "what": "Protolysis in the gas: the HCOO of HCOOH takes the place of CH3 on Si, and that leaves with its H.", "about": "One reaction of two uncharged molecules in the gas. The first is a precursor for atomic layer or chemical vapour deposition, a fragment of one or the product of its earlier exchanges, and the other a co-reactant, etchant, by-product or radical that it may meet. Such reactions run where doses overlap, and are only analogues of those on a surface. The reaction was listed by rule, so the same pair may react faster in another way, and its molecules may never have been made. Each is taken as a monomer, though some, such as BH3 and many of Al's, dimerise. Formulas show which atoms are joined, and no multiple bonds.", "method": {"program": "PySCF 2.15.1, in Gaussian basis sets with density fitting. Elements beyond Kr have scalar-relativistic core potentials, and lighter ones no relativity.", "search": "The learned potential OrbMol-v2 searched each molecule's shapes, conformers and spins. It sought the path from random guesses with the bonds half made, and by drawing the free molecules together, and followed each saddle down on both sides. Isomers of one complex are taken to interconvert freely.", "structures": "The lowest few forms of each molecule and the lowest path's saddles were relaxed in ωB97X-D3(BJ), in def2-TZVP with def2-SVP on C and H. So were that path's intermediates, and the reactants' complex and the deepest one where the potential binds them by over 34 kJ/mol, in one whole spin. That functional also gave the harmonic vibrations (by finite differences), the dipoles, the Mayer bond orders and the Hirshfeld charges, whose free atoms are spherical, spin-restricted Hartree–Fock ones.", "energies": "Single points on those structures in def2-TZVPD, with no counterpoise correction. ωB97M-V is the main method, and each molecule has the spin that is lowest in it. Open shells are unrestricted, and so is a singlet saddle, pair's complex or molecule with a partly filled d shell, where ωB97X-D3(BJ) finds that lower. Those states were tested for stability only in that functional, from which the others start. The d⁰ molecules of Cr, Ru and Os were tested too, unless a doubt says otherwise, but are taken as open shells only where all four functionals prefer that by 8 kJ/mol or more, since exact exchange favours it. Other singlet molecules are restricted and untested. r²SCAN has no exact exchange, and usually puts barriers too low. Spin–orbit coupling is left out, but for the levels of free O, OH and halogen atoms, which are from separate first-order PBE0 runs in our DFT code.", "CCSD(T)": "On restricted Hartree–Fock orbitals with a frozen core, in def2-TZVPP, plus MP2's change on going to def2-QZVPP. It isn't extrapolated to a complete basis. Transition metals' outer s and p shells, and the d shells of Ga to Br and In to I, are correlated in these valence bases with no counterpoise correction, which overbinds their saddles and complexes (by up to 26 kJ/mol, or 39%, in a few tests in MP2).", "thermal_terms": "Ideal gases at 1 bar, of rigid rotors with unscaled harmonic vibrations, each in one conformer. The entropy of modes under about 100 cm⁻¹ is damped by Grimme's formula. All the methods share these terms.", "rates": "Transition-state theory from the free reactants over each saddle, with Eckart's tunnelling. That is in series with their meeting, as hard spheres 5 Å across, and with the products' parting, by detailed balance with such a meeting (or for a single product, with its falling apart at kT/h). They're forward rates, in the limit of high pressure, with any complex in a steady state. An error of 10 kJ/mol changes one eightfold at 300 °C. The shared entropies' error can be tenfold too, and isn't in the spread."}, "known_errors": ["Against measurements on small molecules, ωB97M-V missed three of our five marks. Its reaction enthalpies are off by 7 kJ/mol on average (8%) in 27 cases with no transition metal, which passed, and by 20 (24%) in 14 with one, which missed. Its 16 rates of abstraction are off threefold on average, which passed. Its 12 other rates are off twentyfold, and their changes between like cases by 106%, which missed. The worst are its only two of transition metals: Ti(NMe2)4 with NH3 is ten million times too slow, for no known reason, and Fe(CO)4 with H2, which changes spin, 20,000 times too fast. Its 20 activation energies are off by 7 kJ/mol (42%), which missed. In that order CCSD(T), which lacks that Ti case, is off by 6%, 16%, elevenfold, eightfold and 21%. Four more cases have no calculated rate. Nearly all the rates are of silanes and germanes, and none is of Mo, W, Ru, Rh or Ir, nor of an exchange between centres, a silylation, an addition to an oxo or a transfer of O.", "In 47 random cases with a rate, most of them small, a separate search from other random starts gave one over ten times higher in 1 (2%), by 300,000 times, and over ten times lower in 2.", "DFT refines only the potential's lowest saddle for a stage, unless that fails. "], "molecules": {"SiH(CH3)3": {"spin": "singlet", "reacting_bonds": ["Si–C 1.87 Å, order 1.11"], "charges_e": ["Si +0.36"], "dipole_D": 0.64, "symmetry_number": 3}, "HCOOH": {"spin": "singlet", "reacting_bonds": ["H–O 0.97 Å, order 0.95"], "dipole_D": 1.52, "symmetry_number": 1}, "SiH(CH3)2(OCHO)": {"spin": "singlet", "reacting_bonds": ["Si–O 1.71 Å, order 0.93; summed over that group's 2 donor atoms, 0.98"], "charges_e": ["Si +0.43"], "dipole_D": 1.24, "symmetry_number": 1}, "CH4": {"spin": "singlet", "reacting_bonds": ["H–C 1.10 Å, order 1.00"], "dipole_D": 0.0, "symmetry_number": 12}}, "reaction_enthalpy_at_298_K_kJ_mol": {"ωB97M-V": -103.1, "PW6B95-D3(BJ)": -104.6, "PBE0-D3(BJ)": -95.2, "r²SCAN-D4": -103.8, "CCSD(T)": -103.6, "range": "9.4 kJ/mol, 9% of their mean size", "signs": "agree"}, "of_which_zero_point_kJ_mol": -2.6, "reaction_entropy_at_298_K_J_mol_K": -20.0, "ωB97M-V_reaction_free_energy_at_1_bar_kJ_mol": {"100 °C": -95.4, "200 °C": -92.9, "300 °C": -90.4, "400 °C": -87.7}, "paths": [{"whole_spin": "singlet", "tries": 128, "path": "The lowest found. A lower one may exist.", "stages": [{"saddle_between": "the reactants' complex and the products' complex, by descents on the potential, whose saddle is like this one", "imaginary_mode_cm-1": "1196i", "enthalpy_over_the_free_reactants_at_298_K_kJ_mol": {"ωB97M-V": 156.1, "PW6B95-D3(BJ)": 155.0, "PBE0-D3(BJ)": 148.4, "r²SCAN-D4": 139.0, "CCSD(T)": 165.9, "range": "26.9 kJ/mol, 18% of their mean size", "signs": "agree"}, "of_which_zero_point_kJ_mol": -3.5, "entropy_at_298_K_J_mol_K": -168.8, "parting": ["Si–C 2.12 Å, order 0.67", "H–O 1.32 Å, order 0.39"], "forming": ["Si–O 2.10 Å, order 0.47; summed over that group's 2 donor atoms, 0.49", "H–C 1.33 Å, order 0.47"], "charge_on_the_first_reactants_atoms_e": 0.09, "structure_Å": "C 0.00 0.00 0.00; H -1.05 0.08 0.30; H 0.59 0.74 0.57; H 0.37 -1.00 0.28; Si 0.32 0.34 -1.81; H 1.83 0.45 -1.77; C 0.77 -1.18 -3.22; H 1.77 -1.58 -3.03; H 0.20 -1.85 -3.89; H 0.88 -0.26 -3.83; C -0.15 2.00 -2.53; H -1.17 2.29 -2.24; H -0.11 1.98 -3.63; H 0.57 2.76 -2.18; O -1.67 -0.19 -2.21; C -1.97 -1.39 -1.97; H -3.04 -1.67 -1.94; O -1.10 -2.28 -1.78; H -0.06 -1.65 -2.29"}]}], "rates": {"°C": [100, 200, 300, 400], "log10_rate_constant_cm3_per_molecule_and_s": {"ωB97M-V": [-36.7, -32.1, -29.1, -26.9], "PW6B95-D3(BJ)": [-36.5, -32.0, -29.0, -26.8], "PBE0-D3(BJ)": [-35.6, -31.3, -28.4, -26.3], "r²SCAN-D4": [-34.3, -30.2, -27.5, -25.6], "CCSD(T)": [-38.0, -33.2, -30.0, -27.7], "range": [3.7, 3.0, 2.5, 2.1]}, "ωB97M-V_log10_chance_per_collision": [-27.3, -22.8, -19.8, -17.6], "ωB97M-V_limited_at_300_°C_by": "a saddle", "ωB97M-V_tunnelling_factor_at_the_highest_saddle": [3.0, 1.9, 1.5, 1.3]}, "run_times": ["search over shapes, conformers and spins, with the learned potential OrbMol-v2, 4 runs (5 to 14 atoms): 9 to 54 s each on 4 vCPUs (AMD EPYC, Intel Xeon).", "ωB97X-D3(BJ) relaxations and vibrations, and single points in four functionals, in PySCF, 3 runs (5 to 14 atoms): 15 to 213 s each on 4 vCPUs (AMD EPYC).", "ωB97X-D3(BJ) relaxations and vibrations, and single points in four functionals, in PySCF (14 atoms): 433 s on 8 vCPUs (AMD EPYC).", "search for a reaction's path, with the learned potential OrbMol-v2, 2 runs (19 atoms): 424 to 705 s each on 16 vCPUs (AMD EPYC, Intel Xeon).", "ωB97X-D3(BJ) saddle search and vibrations, and single points in four functionals, in PySCF (19 atoms): 799 s on 8 vCPUs (AMD EPYC).", "CCSD(T) in a triple-zeta basis, and MP2 in that and a quadruple-zeta one, in PySCF, 2 runs (14 to 19 atoms): 563 to 2,394 s each on 16 vCPUs (AMD EPYC).", "CCSD(T) in a triple-zeta basis, and MP2 in that and a quadruple-zeta one, in PySCF (14 atoms): 525 s on 8 vCPUs (Intel Xeon).", "CCSD(T) in a triple-zeta basis, and MP2 in that and a quadruple-zeta one, in PySCF, 2 runs (5 atoms): 7 to 26 s each on 4 vCPUs (AMD EPYC)."]}